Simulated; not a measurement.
{"subject": "The ideal tensile strength of the Σ5 (210)[001] symmetric tilt boundary of Cu (fcc), with Ag in place of Cu", "series": ["Tensile strength of the Σ5 (210)[001] symmetric tilt boundary of Cu (fcc) with guests, at 7.0 atoms per nm²", "Tensile strength of grain boundaries of Cu (fcc) with Ag"], "method": "Plane-wave PAW DFT in VASP 6.6.1 (our patched build, which its runs name), at 0 K, without vibrations or spin–orbit coupling. A periodic bicrystal is stretched along its boundaries' normal, with its width held at the bulk's and no shear strain, and its atoms are relaxed at each step. The strength is the highest normal stress on that path. r²SCAN, PBEsol and RPBE each have a path of their own, on their own lattice and with their own random shaking. The cell is too small for a crack or a dislocation to start locally, so this is an ideal strength, far above a real one. The cell has 30 sites, is 3.6 Å across at its narrowest, and has two equivalent boundaries about 12 Å apart. Their starting form was proposed by a search on potentials, relaxed by DFT in our DFT code, and scaled to VASP's lattice. Strains count from that clean cell's height. Each boundary has one Ag atom for every 0.14 nm², started at the site that was lowest for it in a wider cell, though another may be lower at this coverage. Whether so much would gather there isn't tested. A large guest's path starts compressed, and that of a small one on a site may start stretched. The clean boundary is pulled in the same cell, which may be wider than its smallest repeat, and so weaker. The steps are of 3% strain, until the stress has fallen by a fifth, or for three steps after its highest. A bicrystal goes on past such a fall while it has slid more than it has opened, and for up to six steps after its highest while its stress is rising again. Two more, of 1.5% and 0.75%, then start from the highest point so far, and from any earlier peak that it fell a fifth from. Each step's start is shaken by 0.02 Å, and relaxed without symmetry, by an optimiser of ours, to 0.008 eV/Å, or until its stress is 30% under the highest. So a stress that is marked as not fully relaxed shows only where we stopped, and might have fallen to nothing. No test for saddles follows, and the highest point usually lies slightly past an instability. The datasets are Ag and Cu, the cutoff is 450 eV, and the Gaussian smearing is 0.15 eV. The bicrystal's mesh is 9×7×1. Stresses are corrected for the basis's own (Pulay) stress, which was found from the bulk's energies, and is +0.9 GPa in r²SCAN. The k-points that are listed for the lattice's runs are counted before the crystal's symmetry reduced them. The paths have no spin.", "known_errors": "In our tests, other shaking and a finer k-mesh changed 15 strengths of six boundaries by a median 2%, but one by over 10% (Cu with Bi), and moved Cu's stresses before the peak by up to 9% of its strength, and Al's by about 5%. Merely rerunning an Ir boundary that rearranges changed its strength by up to 12%. Doubling the cell's narrow side lowered the strength of Mo's Σ5 (310) by 11%, and made the Σ3 (111) of Mo and W give way sooner too, but didn't change that of NiAl's Σ5 (310). A second code, our DFT code, with the unstretched cell's height and shear relaxed, gave seven r²SCAN strengths from 5% lower to 0.5% higher. ", "lab_check": "This sort passed its lab check, of the sign of a guest's effect in metals, but with no margin. By the median of two or three boundaries, r²SCAN had the right sign for 36 of 37 pairs of guest and metal that mechanical tests find embrittled, and for 4 of 6 that they find strengthened. Three of those six changes are within 2% of zero, and it wrongly has Th weaken Ir by about 30%. Two more pairs had too few values. Most of the measurements are loose, and the strengths' sizes are unchecked.", "the_clean_boundary": {"strain_percent_and_stress_GPa": {"r²SCAN": [[0.0, 0.1], [3.0, 5.1], [6.0, 9.4], [9.0, 12.8], [12.0, 15.6], [15.0, 17.8], [16.5, 18.8], [17.25, 19.2], [18.0, 10.7, "not fully relaxed"]], "PBEsol": [[0.0, 0.2], [3.0, 5.4], [6.0, 9.8], [9.0, 13.3], [12.0, 16.2], [15.0, 18.5], [18.0, 20.2], [21.0, 21.4], [21.75, 14.6, "not fully relaxed"], [22.5, 15.1, "not fully relaxed"], [24.0, 14.5, "not fully relaxed"]], "RPBE": [[0.0, -0.2], [3.0, 3.8], [6.0, 7.1], [9.0, 9.7], [12.0, 11.7], [15.0, 13.4], [18.0, 14.8], [18.75, 9.6, "not fully relaxed"], [19.5, 9.9, "not fully relaxed"], [21.0, 9.8, "not fully relaxed"]]}, "strength_GPa": {"r²SCAN": 19.2, "PBEsol": 21.4, "RPBE": 14.8}, "r²SCAN_at_the_highest_stress": {"mean_sideways_stress_GPa": 13.2, "shear_stress_on_the_plane_GPa": 0.0}, "r²SCAN_structures": {"most_stretched_bond": {"atoms": "Cu–Cu", "length_A": {"at_0_percent": 2.66, "at_the_highest_stress": 3.28}, "its_nearer_atom_from_a_boundary_A": 0.0}, "roomiest_hole": {"at_0_percent": {"radius_to_the_nearest_nucleus_A": 2.0, "that_atom's_first_distance_from_a_boundary_A": 2}, "at_the_highest_stress": {"radius_to_the_nearest_nucleus_A": 2.3, "that_atom's_first_distance_from_a_boundary_A": 0}, "at_18_percent_not_fully_relaxed": {"radius_to_the_nearest_nucleus_A": 2.9, "that_atom's_first_distance_from_a_boundary_A": 2}}, "largest_sideways_slip_between_neighbours_A": {"at_the_highest_stress": 0.1, "at_18_percent_not_fully_relaxed": 0.7}}}, "the_boundary_with_Ag": {"strain_percent_and_stress_GPa": {"r²SCAN": [[0.0, -5.4], [3.0, 0.5], [6.0, 5.6], [9.0, 9.5], [12.0, 12.6], [15.0, 14.8], [18.0, 15.7], [18.75, 10.9, "not fully relaxed"], [19.5, 10.6, "not fully relaxed"], [21.0, 10.3, "not fully relaxed"]], "PBEsol": [[0.0, -5.0], [3.0, 1.0], [6.0, 6.2], [9.0, 10.3], [12.0, 13.5], [15.0, 16.0], [18.0, 17.5], [19.5, 17.6], [20.25, 12.2, "not fully relaxed"], [21.0, 11.9, "not fully relaxed"]], "RPBE": [[0.0, -4.2], [3.0, 0.4], [6.0, 4.2], [9.0, 7.1], [12.0, 9.4], [15.0, 10.9], [18.0, 11.3], [18.75, 7.8, "not fully relaxed"], [19.5, 6.7, "not fully relaxed"], [21.0, 7.7, "not fully relaxed"]]}, "strength_GPa": {"r²SCAN": 15.7, "PBEsol": 17.6, "RPBE": 11.3}, "r²SCAN_at_the_highest_stress": {"mean_sideways_stress_GPa": 10.3, "shear_stress_on_the_plane_GPa": 0.0}, "r²SCAN_structures": {"most_stretched_bond": {"atoms": "Cu–Cu", "length_A": {"at_0_percent": 2.37, "at_the_highest_stress": 3.25}, "its_nearer_atom_from_a_boundary_A": 1.2}, "roomiest_hole": {"at_0_percent": {"radius_to_the_nearest_nucleus_A": 2.1, "that_atom's_first_distance_from_a_boundary_A": 2}, "at_the_highest_stress": {"radius_to_the_nearest_nucleus_A": 2.3, "that_atom's_first_distance_from_a_boundary_A": 0}, "at_21_percent_not_fully_relaxed": {"radius_to_the_nearest_nucleus_A": 2.8, "that_atom's_first_distance_from_a_boundary_A": 0}}, "largest_sideways_slip_between_neighbours_A": {"at_the_highest_stress": 0.1, "at_21_percent_not_fully_relaxed": 1.2}}}, "result": {"strength_GPa": {"r²SCAN": 15.7, "PBEsol": 17.6, "RPBE": 11.3}, "change_from_the_clean_boundary_percent": {"r²SCAN": -18.3, "PBEsol": -17.7, "RPBE": -23.7}, "agreement": "The methods span 36% of the highest strength. In r²SCAN, PBEsol and RPBE it's weaker than the clean boundary."}, "structure": {"about": "The bicrystal at its highest stress, relaxed in r²SCAN, in Cartesian Å. Its boundaries began near 0.5 and 0.0 of its height.", "cell": [[3.583, 0.0, 0.0], [-1.791, 4.006, 0.0], [0.0, 0.0, 29.187]], "atoms": ["Cu 0.90 2.31 1.59", "Cu 2.69 0.69 2.45", "Cu -0.89 3.11 3.31", "Cu 0.90 1.53 4.18", "Cu 0.90 3.95 5.08", "Cu -0.89 2.37 5.95", "Cu 0.90 0.79 6.84", "Cu 0.90 3.21 7.72", "Cu 2.69 1.63 8.61", "Cu 0.90 0.05 9.48", "Cu 0.90 2.47 10.38", "Cu 2.69 0.89 11.25", "Cu -0.90 3.31 12.11", "Cu 0.90 1.69 12.97", "Cu 0.90 1.69 16.22", "Cu -0.89 3.31 17.07", "Cu 2.69 0.89 17.93", "Cu 0.90 2.48 18.81", "Cu 0.90 0.05 19.71", "Cu 2.69 1.63 20.58", "Cu 0.90 3.21 21.46", "Cu 0.90 0.79 22.35", "Cu -0.89 2.37 23.23", "Cu 0.90 3.96 24.10", "Cu 0.90 1.53 25.00", "Cu -0.89 3.11 25.87", "Cu 2.69 0.69 26.73", "Cu 0.90 2.31 27.59", "Ag 2.69 0.11 14.59", "Ag -0.89 3.90 0.00"]}, "run_times": ["r²SCAN stresses of the perfect crystal, for its lattice, in VASP (1 atoms): 138 s on 16 vCPUs (AMD EPYC).", "PBEsol stresses of the perfect crystal, for its lattice, in VASP (1 atoms): 50 s on 16 vCPUs (AMD EPYC).", "RPBE stresses of the perfect crystal, for its lattice, in VASP (1 atoms): 86 s on 16 vCPUs (AMD EPYC).", "r²SCAN relaxation in VASP, 19 runs (30 atoms): 969 to 6,098 s each on 32 vCPUs (AMD EPYC, Intel Xeon).", "PBEsol relaxation in VASP, 21 runs (30 atoms): 342 to 3,097 s each on 32 vCPUs (AMD EPYC, Intel Xeon).", "RPBE relaxation in VASP, 20 runs (30 atoms): 381 to 2,627 s each on 32 vCPUs (AMD EPYC, Intel Xeon)."]}